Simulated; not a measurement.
{"formula": "KOs2O8", "space_group": "P-1", "property": "Bader charges", "method": {"name": "r²SCAN+rVV10, with Bader's analysis of the density", "program": "our DFT code", "known_error": "In our tests on over 100 crystals, our DFT code's and VASP's mean charges of an element differed by 0.01 e in the median, and by about 0.3 e at most, in perchlorates, where our DFT code's match a calculation with all the electrons."}, "notes": ["Sites are numbered by element in the order of the structure's list, and are given only where an element's atoms differ by 0.05 e or more.", "A Bader charge is not an oxidation state: in a salt it's usually smaller, and in an alloy it also counts how the atoms share the space.", "Our own script averages the atoms' charges, and gives any maximum of the density on a bond between two like atoms of a non-metal or metalloid to those atoms.", "Electrons between the atoms, as in an electride, count as an atom's unless the density has a maximum there.", "The values leave out spin–orbit coupling.", "The remaining notes are on the crystal's structure and ground state.", "Without a U, r²SCAN+rVV10 can turn an insulating oxide or halide with moments into a metal.", "r²SCAN+rVV10 can give a metal moments that are too large, or that the real one lacks, and can choose the wrong order."], "caution": "The crystal's structure or ground state is in some doubt; see the notes after the results.", "values": {"mean_charges_e": {"K": 0.91, "Os": 2.72, "O": -0.79}, "charges_of_unlike_sites_e": {"O1": -0.78, "O2": -0.81, "O3": -0.76, "O4": -0.82}, "mean_basin_volumes_Å3": {"K": 19.6, "Os": 11.7, "O": 16.0}}, "structure": {"cell": {"a": 4.884, "b": 5.61, "c": 7.073, "alpha": 111.22, "beta": 106.8, "gamma": 91.1}, "sites": [["K", "1a", 0, 0, 0], ["Os", "2i", 0.4203, 0.3326, 0.6894], ["O", "2i", 0.2135, 0.6762, 0.243], ["O", "2i", 0.2709, 0.2921, 0.4257], ["O", "2i", 0.2733, 0.0718, 0.7169], ["O", "2i", 0.3615, 0.6278, 0.8512]], "relaxed_in": "r²SCAN+rVV10", "starting_structure": "a guess, made by putting other elements into another crystal's structure, and relaxing or resizing it with learned potentials"}, "ground_state": {"method": "r²SCAN+rVV10", "program": "our DFT code", "energy_above_hull_meV_per_atom": 13, "magnetic_order": "ferromagnetic", "kind_of_order_is_decided_in_this_method": false}, "notes_on_the_results": {"notes": ["The remaining notes are on the crystal's structure and ground state.", "The crystal's relaxation began in space group P1 with 11 atoms in the primitive cell, and ended within 0.03 Å of the higher symmetry of space group P-1.", "The crystal's strongest bonds, judged by their lengths, formed layers before its relaxation, and now form a three-dimensional network.", "The magnetic order is undecided, since the lowest states are too close to rank with confidence.", "The ground state's Fermi level lies about 0.4 eV above a gap of about 3.0 eV, with 1 electron between them for every 11 atoms."]}, "run_times": {"this_property": ["Our DFT code, r²SCAN+rVV10 single point with Bader charges (11 atoms, 588 k-points, spin-polarised): 2.4 min on 16 vCPUs (Intel Xeon)."]}}